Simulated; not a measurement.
{"film": "amorphous In–Ga–Zn oxide (In:Ga:Zn = 5:1:3)", "defect": "an oxygen vacancy", "series": "Oxygen vacancies in amorphous In–Ga–Zn oxide (In:Ga:Zn = 5:1:3), from site to site", "method": "Plane-wave PAW DFT in our DFT code, at the one k-point (¼, ¼, ¼) and at the film's own fixed lattice. r²SCAN found the structures, with the middle of a smooth cutoff at 330 eV in the searches and then at 540 eV. HSE06, DD-PBE0 and HISS are single points at those structures, at 510 eV. DD-PBE0 has 1/ε∞ = 0.255 of exact exchange, by the film's calculated ε∞, and HISS is a double range-separated hybrid. An even number of electrons was relaxed without spin, and then tested for a lower magnetic state in r²SCAN, but in the hybrids only at saddles with a narrow gap. \"HSE06, relaxed\" is no single point, but has each structure converged again in HSE06. At each charge DFT relaxed starting structures about the site, and for a full shell that stayed there a learned potential proposed more. The lowest form at the site was taken, which needn't be the lowest in the cell. Where hops were searched, it then settled, step by step, into any lower minimum that it reaches with its electrons kept, either over less than 0.2 eV or, if that minimum is no hop away, by a way no higher than its lowest hop. Values are for the settled form unless they say otherwise. A vacancy lies at that O site of the perfect film which is left over when all O are matched to those by the least movement, so it can move while trapped electrons stay on some of the same metals. An ionised one often settles at another site, and its main level then includes that move. Annealing, which wasn't done, would let an ionised one find lower sites and the glass close up further about it, and so raise its levels. A hop moves an O or H by over 1.5 Å to another site, or changes what an H is bonded to. It keeps any trapped electrons at every minimum and saddle on its way, and in r²SCAN has a barrier back of at least 0.15 eV. Its barrier is r²SCAN's highest saddle over the start, with no zero-point energy or correction for images. Where it has several, those within 0.1 eV of that one were tested too, and some lower ones, as where its prefactor is large. Its rate adds the waiting time over any of them that lengthens the wait by a quarter or more in some method. An untested one may still be the slowest. A rate is along that one way, and counts no time in any minimum but the start. A hop's end may fall further. A single hop may be undone, so these aren't the activation energies of diffusion. Climbing-image nudged elastic bands (NEBs) ran towards the likeliest neighbouring minima. A saddle was sought at each hump, and any that converged was relaxed down both sides, until saddles, or NEBs with no hump, joined the two ends, or a few rounds had run. The lowest hops found are given, with each sort of end in turn. Rates are from harmonic transition-state theory with quantum modes and no thermal expansion, times Skodje and Truhlar's tunnelling factor for a parabolic barrier. A prefactor is one saddle's rate divided by exp(−barrier/kT), so it includes the zero-point energy, which the barrier leaves out. Every method's rate has r²SCAN's prefactor, in which any other mode within 15 cm⁻¹ of zero counts as 15. The modes are the whole cell's, at the lower cutoff. Structures and charges are r²SCAN's. In, Ga and Zn count as bonded to O within 2.65, 2.35 and 2.5 Å, and to H within 2.45, 2.2 and 2.25. A bond to O is broken or made if it passes that by 0.15 Å on both sides. Coordinates are in Å from the O, the vacant site, the H or the middle of two H.", "film's_making": "The film is modelled by 6 cubic, periodic and stoichiometric cells of 168 atoms, with no surface and no hydrogen of their own. A learned potential cooled each from a melt, at 10 K/ps from 1,900 to 700 K, at no pressure. 2 more of this film's cells were dropped for beginning to crystallise. r²SCAN relaxed the cells to zero pressure, though a cube keeps a shear stress of about 1 GPa, and aged them: it put a vacancy (neutral, and +2) or a proton at each O, or a hydride beside each metal atom, relaxed, undid that and relaxed again, and kept any form that was over 0.04 eV lower with no O–O or metal–metal bond. A wider search can still find lower ones. A sputtered or ALD film isn't made so, and its structure may differ.", "known_errors": "At 34 sites r²SCAN's search was repeated with twice the effort and another seed. Of their 50 lowest barriers, 37 stayed within 0.05 eV. The rest moved by a median of 24%, and three several-fold, mostly as the defect began in another form. At the full cutoff and with opposite finite differences, 12 hops' r²SCAN prefactors moved by 0.08 of a decade (root mean square; 20%), but the harmonic approximation itself wasn't tested. Converged again in cells eight times as large, in r²SCAN at the lower cutoff, 61 barriers moved by 0.10 eV (root mean square; 12% of their mean), and most where the defect rearranges the film widely. Nine more had saddles whose filled level lay over r²SCAN's conduction edge or within 0.3 eV of it, and at least four of those ionised. Even with their electrons kept at the defect, the nine fell by 25% on average (17% in HSE06 at those structures), and two by over 75%. At the same structures, 31 r²SCAN barriers differed in VASP by 0.05 eV (root mean square; 6%). Against the RPA at the same structures, 36 barriers of defects with H were on average 12% lower in r²SCAN, and 7 to 8% in HSE06 and DD-PBE0, while HISS's scattered by 12%. For 24 of bare vacancies, the root mean square difference was 5% in HSE06 and DD-PBE0, 10% in r²SCAN and 14% in HISS. ", "lab_check": "We found no measured barrier or rate that is known to be this defect's, so these values are unchecked. Models of films' anneals and transistors' drift that were built on like calculations have missed their tests against measurements.", "cell": {"atoms": "In40 Ga8 Zn24 O96", "side_Å": 12.96, "film's_density_g/cm³": 6.31}, "site": "cell 3, site 105 (GaZn2), an O that was chosen at random, apart from its cell's others", "charges": [{"charge": "+2", "start": {"vacant_O_site_in_the_perfect_film": {"its_metals_(and_how_many_O_each_has)": "Ga at 1.84 Å (5 O), Zn at 1.94 Å (4 O), Zn at 1.95 Å (4 O)", "Bader_charge_e": -1.29, "electron's_potential_energy_over_the_mean_at_O_eV": 0.14}}, "search": "13 relaxations at neighbouring places, 34 NEBs and 28 saddles", "hops": [{"hop": "the vacancy moves", "saddles_on_the_way": 3, "at_the_highest": "a rearrangement on the way", "film's_change": {"furthest_move": "O by 3.39 Å", "move_over_0.5_Å": "4 O, 4 Zn, 1 Ga and 1 In", "bonds_broken": "2 In–O, 2 Ga–O and 5 Zn–O", "bonds_made": "3 In–O, 2 Ga–O and 6 Zn–O"}, "saddle": {"its_unstable_mode_moves_most": "O", "moving_O's_metals": "Zn at 2.06 Å (4 O), Zn at 2.16 Å (4 O), In at 2.25 Å (5 O), Zn at 2.31 Å (5 O)", "atoms_within_3.5_Å_of_the_moving_O_xyz": "O 0.00 0.00 0.00; Zn -0.94 1.33 1.27; Zn -1.23 0.95 -1.49; In 0.89 -1.16 -1.71; Zn -1.99 -1.10 0.41; O -2.45 0.86 0.04; O -0.82 -0.51 -2.65; O 1.74 -2.57 -0.33; In -0.01 -1.14 2.90; O -1.26 -2.42 1.63; O -1.46 0.46 2.93; O 2.30 2.43 -0.01; Zn 2.64 -1.67 1.26; O 2.04 -0.22 2.70; O -0.04 3.10 1.55; Zn 0.25 -3.41 0.71", "imaginary_wavenumber_cm⁻¹": 51}, "end": {"metals_about_the_emptied_site": "InZn2"}, "end_over_the_start_eV": {"r²SCAN": -1.86, "HSE06": -1.88, "DD-PBE0": -1.88, "HISS": -1.91, "HSE06, relaxed": -1.86}, "barrier_eV": {"r²SCAN": 0.46, "HSE06": 0.48, "DD-PBE0": 0.49, "HISS": 0.56, "HSE06, relaxed": 0.5}, "barrier's_range_across_methods": {"eV": 0.1, "percent_of_their_mean": 20}, "repeats": [{"method": "Exact exchange with RPA correlation in our DFT code, on r²SCAN's orbitals, with a screening cutoff of 200 eV and at the same k-point and structures. The program warns of so coarse a mesh, but in one InGaZnO₄ cell a 2×2×2 one moved a level and two barriers by under 0.01 eV (about 1% of a barrier).", "barrier_eV": 0.55}], "zero-point_change_eV": -0.01, "other_saddles_that_slow_it": [{"over_r²SCAN's_highest_eV": {"r²SCAN": -0.01, "HSE06": 0.01, "DD-PBE0": 0.0, "HISS": -0.01}, "imaginary_wavenumber_cm⁻¹": 47, "zero-point_change_eV": -0.01, "prefactor_THz": {"100 °C": 4.3, "250 °C": 4.1, "400 °C": 4.0}}], "rates": {"100 °C": {"prefactor_THz": 3.2, "log10_of_the_rate_per_second": {"r²SCAN": 6.1, "HSE06": 5.7, "DD-PBE0": 5.6, "HISS": 4.8, "HSE06, relaxed": 5.5}, "range_in_decades": 1.3}, "250 °C": {"prefactor_THz": 3.3, "log10_of_the_rate_per_second": {"r²SCAN": 7.9, "HSE06": 7.6, "DD-PBE0": 7.5, "HISS": 7.0, "HSE06, relaxed": 7.4}, "range_in_decades": 0.9}, "400 °C": {"prefactor_THz": 3.3, "log10_of_the_rate_per_second": {"r²SCAN": 8.9, "HSE06": 8.6, "DD-PBE0": 8.6, "HISS": 8.1, "HSE06, relaxed": 8.5}, "range_in_decades": 0.7}}, "notes": ["Its rates count the other saddle given too, while the barrier and the prefactor beside them are those of r²SCAN's highest alone. A height over it is from single points at both saddles, as the search left them, with spin tested only at a narrow gap. Relaxed HSE06 takes HSE06's."]}, {"hop": "the vacancy moves", "saddles_on_the_way": 3, "at_the_highest": "a rearrangement on the way", "film's_change": {"furthest_move": "O by 2.61 Å", "move_over_0.5_Å": "5 O, 4 Zn and 2 Ga", "bonds_broken": "3 In–O, 2 Ga–O and 5 Zn–O", "bonds_made": "2 In–O, 1 Ga–O and 7 Zn–O"}, "saddle": {"its_unstable_mode_moves_most": "O", "moving_O's_metals": "Ga at 1.84 Å (4 O), Zn at 1.96 Å (4 O), In at 2.15 Å (5 O)", "atoms_within_3.5_Å_of_the_moving_O_xyz": "O 0.00 0.00 0.00; Ga 1.62 -0.48 0.72; Zn -1.01 0.35 -1.64; In -0.90 0.57 1.87; O 0.75 -0.98 2.29; O 0.66 0.89 -2.56; O 2.62 1.08 0.55; O -1.46 2.40 0.97; Zn -0.72 -2.77 -1.00; O -1.31 -1.52 -2.30; In 0.17 3.09 0.00; O -2.67 -0.32 1.82; Zn -0.25 -2.69 1.95; O -3.00 0.49 -1.46", "imaginary_wavenumber_cm⁻¹": 65}, "end": {"metals_about_the_emptied_site": "In2Zn"}, "end_over_the_start_eV": {"r²SCAN": -0.79, "HSE06": -0.83, "DD-PBE0": -0.83, "HISS": -0.91, "HSE06, relaxed": -0.83}, "barrier_eV": {"r²SCAN": 0.49, "HSE06": 0.52, "DD-PBE0": 0.53, "HISS": 0.56, "HSE06, relaxed": 0.53}, "barrier's_range_across_methods": {"eV": 0.07, "percent_of_their_mean": 13}, "zero-point_change_eV": 0.0, "other_saddles_that_slow_it": [{"over_r²SCAN's_highest_eV": {"r²SCAN": -0.05, "HSE06": -0.03, "DD-PBE0": -0.04, "HISS": -0.02}, "imaginary_wavenumber_cm⁻¹": 47, "zero-point_change_eV": -0.01, "prefactor_THz": {"100 °C": 4.3, "250 °C": 4.1, "400 °C": 4.0}}], "rates": {"100 °C": {"prefactor_THz": 4.3, "log10_of_the_rate_per_second": {"r²SCAN": 5.9, "HSE06": 5.4, "DD-PBE0": 5.4, "HISS": 4.9, "HSE06, relaxed": 5.3}, "range_in_decades": 1.1}, "250 °C": {"prefactor_THz": 4.5, "log10_of_the_rate_per_second": {"r²SCAN": 7.8, "HSE06": 7.4, "DD-PBE0": 7.4, "HISS": 7.0, "HSE06, relaxed": 7.4}, "range_in_decades": 0.8}, "400 °C": {"prefactor_THz": 4.5, "log10_of_the_rate_per_second": {"r²SCAN": 8.8, "HSE06": 8.5, "DD-PBE0": 8.5, "HISS": 8.2, "HSE06, relaxed": 8.5}, "range_in_decades": 0.6}}, "notes": ["Its rates count the other saddle given too, while the barrier and the prefactor beside them are those of r²SCAN's highest alone. A height over it is from single points at both saddles, as the search left them, with spin tested only at a narrow gap. Relaxed HSE06 takes HSE06's."]}, {"hop": "the vacancy moves", "saddles_on_the_way": 3, "film's_change": {"furthest_move": "O by 2.35 Å", "move_over_0.5_Å": "6 O, 2 Zn, 1 Ga and 1 In", "bonds_broken": "6 In–O, 2 Ga–O and 1 Zn–O", "bonds_made": "3 In–O, 1 Ga–O and 4 Zn–O"}, "saddle": {"its_unstable_mode_moves_most": "O", "moving_O's_metals": "Ga at 1.80 Å (4 O), Zn at 2.00 Å (4 O), In at 2.44 Å (6 O)", "atoms_within_3.5_Å_of_the_moving_O_xyz": "O 0.00 0.00 0.00; Ga -1.09 1.30 0.60; Zn 1.28 -1.36 -0.72; In 1.82 1.63 0.06; O 2.56 0.05 -0.99; O 0.10 2.73 0.59; In 1.32 -1.27 2.31; Zn -0.52 0.89 -2.78; O -2.03 0.71 2.10; O 0.90 1.97 -2.10; O 0.81 0.58 2.99; O 0.51 -2.46 -2.06; O 1.79 -2.62 0.79; O -2.59 2.34 0.07", "imaginary_wavenumber_cm⁻¹": 123}, "end": {"metals_about_the_emptied_site": "In2GaZn"}, "end_over_the_start_eV": {"r²SCAN": -1.05, "HSE06": -1.05, "DD-PBE0": -1.04, "HISS": -1.01, "HSE06, relaxed": -1.04}, "barrier_eV": {"r²SCAN": 0.61, "HSE06": 0.62, "DD-PBE0": 0.62, "HISS": 0.62, "HSE06, relaxed": 0.61}, "barrier's_range_across_methods": {"eV": 0.01, "percent_of_their_mean": 2}, "zero-point_change_eV": 0.0, "rates": {"100 °C": {"prefactor_THz": 11.0, "log10_of_the_rate_per_second": {"r²SCAN": 4.8, "HSE06": 4.7, "DD-PBE0": 4.7, "HISS": 4.6, "HSE06, relaxed": 4.7}, "range_in_decades": 0.2}, "250 °C": {"prefactor_THz": 12.0, "log10_of_the_rate_per_second": {"r²SCAN": 7.2, "HSE06": 7.1, "DD-PBE0": 7.1, "HISS": 7.1, "HSE06, relaxed": 7.2}, "range_in_decades": 0.1}, "400 °C": {"prefactor_THz": 13.0, "log10_of_the_rate_per_second": {"r²SCAN": 8.5, "HSE06": 8.5, "DD-PBE0": 8.5, "HISS": 8.4, "HSE06, relaxed": 8.5}, "range_in_decades": 0.1}}}]}, {"charge": "0", "start": {"vacant_O_site_in_the_perfect_film": {"its_metals_(and_how_many_O_each_has)": "Ga at 1.84 Å (5 O), Zn at 1.94 Å (4 O), Zn at 1.95 Å (4 O)", "Bader_charge_e": -1.29, "electron's_potential_energy_over_the_mean_at_O_eV": 0.14}, "trapped_electrons": {"of_the_highest_filled_level": "Ga with 4 O has 16% (and gains 0.61 e), Zn with 3 O has 13% (and gains 0.29 e), Zn with 3 O has 12% (and gains 0.30 e)", "closest_of_those_metals": "Ga–Zn at 2.66 Å, against 3.09 in the perfect film"}}, "search": "14 relaxations at neighbouring places, 17 NEBs and 16 saddles", "ionising": "It can give electrons to the conduction band. In r²SCAN the lowest such way found has its top 0.46 eV over the start. That is only an upper bound, and has no rate, since the band lies well over its true edge at this k-point.", "hops": "None with a converged saddle and its electrons trapped all the way was found within about 3.5 eV, which doesn't show that there is none."}], "note_on_the_runs": "A run of rough relaxations has up to four, with the time of all and the steps of the longest.", "run_times": ["rough r²SCAN relaxations of a search, in our DFT code, 8 runs (167 atoms): 136 to 461 s each on 8 vCPUs (AMD EPYC).", "rough r²SCAN bands, with their saddles and descents, in our DFT code, 51 runs (167 atoms): 71 to 1,705 s each on 8 vCPUs (AMD EPYC, Intel Xeon).", "r²SCAN saddle search and single point, in our DFT code, 4 runs (167 atoms): 209 to 322 s each on 8 vCPUs (AMD EPYC, Intel Xeon).", "single points in HSE06, DD-PBE0, HISS, with the search for lower states, in our DFT code, 6 runs (167 atoms): 37 to 57 s each on one H200.", "HSE06 saddle search and single point, in our DFT code (167 atoms): 30 s on one H100.", "r²SCAN relaxation and single point, in our DFT code, 3 runs (167 atoms): 161 to 182 s each on 8 vCPUs (AMD EPYC).", "HSE06 relaxation and single point, in our DFT code, 3 runs (167 atoms): 20 to 24 s each on one H200.", "the whole cell's rough r²SCAN force constants, by finite differences, in our DFT code, 3 runs (167 atoms): 152 to 179 s each on one H200.", "HSE06 saddle search and single point, in our DFT code, 2 runs (167 atoms): 29 to 33 s each on one H200.", "the whole cell's rough r²SCAN force constants, by finite differences, in our DFT code, 3 runs (167 atoms): 164 to 172 s each on one H100.", "single point with r²SCAN, then the RPA, in our DFT code, 2 runs (167 atoms): 87 to 92 s each on one H200.", "single points in r²SCAN, HSE06, DD-PBE0, HISS, with the search for lower states, in our DFT code, 4 runs (167 atoms): 40 to 43 s each on one H100."]}